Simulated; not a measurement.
{"property": "nucleation of a metal on a surface: a small cluster, flat against heaped", "metal": "Rh", "atoms": 5, "substrate": "monolayer MoS₂", "series": ["Rh clusters on monolayer MoS₂, by the number of atoms", "Clusters of 5 atoms on monolayer MoS₂, by the metal", "Clusters of 5 Rh atoms, by the substrate"], "slab": "It's one free-standing layer. Its cell has 48 atoms.", "method": "Plane-wave PAW DFT, with a dipole correction, a 2×2 k-mesh and 0.03 eV of Gaussian smearing, from which the energies are extrapolated to none. r²SCAN+rVV10 (cutoff 450 eV) chose the structures. PBEsol (420 eV) and rev-vdW-DF2 (420 eV) relaxed those again wherever they give a value, with no wider search. Each of these has its own lattice constant. In the DFT code each final energy had a search for lower electronic states with collinear spins, which doesn't try every magnetic order. There is no spin–orbit, zero-point or thermal term, and no vibrations were calculated. The free atom is in each method's lowest state, which needn't be the real atom's.", "search": "The learned potentials PET-MAD-S v1.6.0 and PET-OMat-S v1.0.0 (with D3) and a third one relaxed 470 random, grown and altered starts, and any that split or came within 4.3 Å of its periodic image was dropped. r²SCAN+rVV10 at 450 eV on a 1×1 k-mesh shifted off Γ began to relax 23 of their low structures, and went on with 7, of which 4 had the full settings. A potential also chose some of the relaxations' steps, but every structure here ends on DFT's own forces (at most 0.06 eV/Å, or 0.08 in the other relaxed methods).", "definitions": "A cluster is heaped if an atom sits on top of others, or stands over 1.2 Å above one and clearly further from the slab, so an upright one counts. Any other is called flat, and can be tilted, puckered or even three-dimensional. Either may be a saddle. One under which a bond of the slab has parted counts apart, as reacted. Reactions, alloying and defects weren't searched for. But for their difference, the energies are of the lower of flat and heaped, and a positive binding is a gain.", "known_errors": "This method missed our own marks against measurements. In r²SCAN+rVV10, dimers' binding on metals had a median error of 47% (0.09 eV; always guessing the measured median gives 34%), too strong in 6 of 14, with the right sign in 10 of 11 changes over 0.1 eV. Lone atoms' binding, nearly all on metals, had a median error of 26% (0.53 eV; always guessing the measured median gives 15%), too strong in 21 of 26, with the right sign in 48 of 62 changes over 0.1 eV. Whether the flat cluster of six is the lower gave the observed wetting in 50 of 59 pairs, and wrongly said 'wets' in 9 and 'does not wet' in 0, while guessing that metals alone are wetted gets 50. No nitride, silica or passivated face was among these. A search of twice the effort from another seed, on 25 random pairs of this sort, ended over 0.1 eV lower for 8 of 129 structures and as much higher for 1 (by at most 1.2 eV, or 11% of that one's binding against free atoms). It found 6 forms that the first hadn't, and missed 3. With a denser mesh (and a metal one layer thicker) or a wider sheet, the binding per atom of 12 clusters of four against free atoms moved by at most 0.09 eV (2%). Heaped less flat moved by at most 0.11 eV (10% of its mean size), but for one case whose new search missed the lowest heap, by 2.0 eV.", "doubts": ["Some of these results are doubtful; see the notes after them."], "energies_eV": {"heaped less flat, for the whole cluster (positive if flat is lower)": {"r²SCAN+rVV10": -0.48, "PBEsol": 0.08, "rev-vdW-DF2": -0.17}, "binding per atom, against lone adatoms": {"r²SCAN+rVV10": 0.73, "PBEsol": 0.75, "rev-vdW-DF2": 0.74}, "binding of the last atom, against a lone adatom": {"r²SCAN+rVV10": 0.9, "PBEsol": 1.04, "rev-vdW-DF2": 0.93}, "energy per atom over the bulk metal": {"r²SCAN+rVV10": 2.08, "PBEsol": 2.07, "rev-vdW-DF2": 2.1}, "binding per atom, against free atoms": {"r²SCAN+rVV10": 3.71, "PBEsol": 4.6, "rev-vdW-DF2": 4.01}, "binding against two clusters, of 3 and 2 atoms": {"r²SCAN+rVV10": 1.4, "PBEsol": 1.21, "rev-vdW-DF2": 1.33}}, "agreement_on_the_sign": {"heaped less flat, for the whole cluster (positive if flat is lower)": "the methods disagree", "binding per atom, against lone adatoms": "all 3 methods agree"}, "structures_in_r²SCAN+rVV10": {"surface_cell_ang": [[12.69, 0.0], [6.34, 10.99]], "flat": {"shape": "planar", "raised_atoms": 0, "distances_between_neighbours_ang": [2.93, 2.93, 2.98, 2.98, 3.0, 3.0, 3.08], "each_atom's_nearest_in_the_slab_ang": ["S 2.23, S 2.23, S 2.34", "S 2.14, S 2.30, S 2.31", "S 2.17, S 2.25, S 2.31", "S 2.17, S 2.25, S 2.32", "S 2.14, S 2.30, S 2.31"], "heights_over_the_clean_slab's_highest_atom_but_H_ang": [1.25, 1.2, 1.22, 1.22, 1.2], "largest_move_of_a_slab_atom_but_H_ang": 0.13, "bader_charge_e": 0.68, "atoms'_Hirshfeld_moments_muB": [0.3, 0.1, 0.1, 0.1, 0.1], "moment_of_the_cell_muB": 1.0, "highest_filled_and_lowest_empty_level_on_the_mesh_from_the_vacuum_eV": [-4.91, -4.63], "binding_within_the_cluster_lifted_off_and_frozen_eV": 7.86, "binding_of_that_frozen_cluster_to_the_slab_eV": 10.21, "distance_to_its_periodic_image_ang": 6.7, "atoms_from_its_middle_ang": ["Rh 0.00 -1.03 0.04", "Rh -3.00 -1.01 -0.02", "Rh -1.54 1.53 0.00", "Rh 1.54 1.53 0.00", "Rh 3.00 -1.01 -0.02"], "nearest_slab_atoms_ang": ["S 1.54 -0.18 -1.34", "S -1.54 -0.18 -1.34", "S 0.00 2.62 -1.22", "S -4.81 -0.17 -1.16", "S 4.81 -0.16 -1.16", "S 3.17 -3.01 -1.16", "S -3.17 -3.01 -1.16", "S -3.25 2.60 -1.14", "S 3.25 2.60 -1.14", "S 0.00 -3.04 -1.16", "Mo 3.21 -1.13 -2.79", "Mo -3.20 -1.13 -2.79", "Mo 1.61 1.69 -2.80", "Mo -1.61 1.69 -2.81", "Mo 0.00 -1.19 -2.84"]}, "heaped": {"shape": "three-dimensional", "raised_atoms": 1, "distances_between_neighbours_ang": [2.53, 2.53, 2.6, 2.85, 2.85, 2.85, 3.04, 3.04], "each_atom's_nearest_in_the_slab_ang": ["S 2.21, S 2.32, S 2.37", "S 2.17, S 2.36, S 2.36", "S 2.21, S 2.32, S 2.38", "S 3.41", "S 2.20, S 2.20, S 2.30"], "heights_over_the_clean_slab's_highest_atom_but_H_ang": [1.3, 1.29, 1.3, 3.25, 1.21], "largest_move_of_a_slab_atom_but_H_ang": 0.15, "bader_charge_e": 0.68, "atoms'_Hirshfeld_moments_muB": [0.7, 0.6, 0.7, 1.7, 0.3], "moment_of_the_cell_muB": 5.0, "highest_filled_and_lowest_empty_level_on_the_mesh_from_the_vacuum_eV": [-4.62, -4.34], "binding_within_the_cluster_lifted_off_and_frozen_eV": 10.3, "binding_of_that_frozen_cluster_to_the_slab_eV": 8.25, "distance_to_its_periodic_image_ang": 8.6, "atoms_from_its_middle_ang": ["Rh 1.43 -0.11 -0.37", "Rh 0.00 2.36 -0.38", "Rh -1.43 -0.11 -0.37", "Rh 0.00 0.65 1.58", "Rh 0.00 -2.79 -0.46"], "nearest_slab_atoms_ang": ["S 0.00 0.74 -1.83", "S 1.69 -2.03 -1.64", "S -1.69 -2.03 -1.63", "S 0.00 -4.81 -1.56", "S -1.63 3.54 -1.62", "S 1.63 3.54 -1.62", "S 3.23 0.77 -1.64", "S -3.23 0.77 -1.64", "Mo 0.00 -2.92 -3.21", "Mo 0.00 2.62 -3.25", "Mo -1.65 -0.17 -3.27", "Mo 1.65 -0.17 -3.27"]}}, "lone_adatom": {"binding_against_the_free_atom_eV": {"r²SCAN+rVV10": 2.98, "PBEsol": 3.85, "rev-vdW-DF2": 3.28}, "in_r²SCAN+rVV10": {"each_atom's_nearest_in_the_slab_ang": ["S 2.24, S 2.24, S 2.26"], "heights_over_the_clean_slab's_highest_atom_but_H_ang": [1.21], "largest_move_of_a_slab_atom_but_H_ang": 0.14, "bader_charge_e": 0.28, "atoms'_Hirshfeld_moments_muB": [0.7], "moment_of_the_cell_muB": 1.0, "highest_filled_and_lowest_empty_level_on_the_mesh_from_the_vacuum_eV": [-5.25, -4.92]}}, "free_atom's_unpaired_electrons": {"r²SCAN+rVV10": 3.0, "PBEsol": 3.0, "rev-vdW-DF2": 3.0, "HSE06+D3(BJ)": 3.0}, "bulk_metal_cohesive_energy_eV": {"r²SCAN+rVV10": 5.79, "PBEsol": 6.68, "rev-vdW-DF2": 6.11}, "clean_slab_in_r²SCAN+rVV10": {"band_edges_from_the_vacuum_on_a_3x3_mesh_through_Gamma_eV": [-6.16, -4.39]}, "other_runs": "Those of the lone adatom, the clean slab and the other references are in this pair's record of two atoms, and each smaller cluster's in its own.", "notes_on_the_results": {"doubts": ["With 3 Rh a reacted structure lies lower in r²SCAN+rVV10, so the intact ones that the energies use are only metastable."]}, "run_times": ["relaxations with a learned potential, and not DFT, 5 runs (53 atoms): 1 to 20 s each on one shared H100.", "search for a cluster's structures on the learned potential PET-MAD-S v1.6.0 (53 atoms): 273 s on 8 vCPUs (AMD EPYC).", "search for a cluster's structures on the learned potential PET-OMat-S v1.0.0 (53 atoms): 313 s on 8 vCPUs (AMD EPYC).", "r²SCAN+rVV10 points of a first look at a cluster, in the DFT code, 12 runs (53 atoms): 114 to 356 s each on 8 vCPUs (AMD EPYC, Intel Xeon).", "r²SCAN+rVV10 points of a first look at a cluster (first steps chosen on PET-MAD-S v1.6.0, corrected to them), in the DFT code, 6 runs (53 atoms): 90 to 689 s each on 8 vCPUs (AMD EPYC, Intel Xeon).", "r²SCAN+rVV10 points of a first look at a cluster (first steps chosen on PET-OMat-S v1.0.0, corrected to them), in the DFT code, 5 runs (53 atoms): 116 to 292 s each on 8 vCPUs (AMD EPYC, Intel Xeon).", "r²SCAN+rVV10 points that relax a cluster, in the DFT code, 4 runs (53 atoms): 76 to 189 s each on 8 vCPUs (AMD EPYC, Intel Xeon).", "r²SCAN+rVV10 points that relax a cluster (first steps chosen on PET-OMat-S v1.0.0, corrected to them), in the DFT code, 2 runs (53 atoms): 90 to 93 s each on 8 vCPUs (Intel Xeon).", "r²SCAN+rVV10 points that relax a cluster (first steps chosen on PET-MAD-S v1.6.0, corrected to them), in the DFT code (53 atoms): 45 s on 8 vCPUs (AMD EPYC).", "r²SCAN+rVV10 points that relax a cluster, with the search for lower states, in the DFT code, 3 runs (53 atoms): 234 to 628 s each on 16 vCPUs (AMD EPYC, Intel Xeon).", "r²SCAN+rVV10 points that relax a cluster, with the search for lower states (first steps chosen on PET-MAD-S v1.6.0, corrected to them), in the DFT code (53 atoms): 655 s on 16 vCPUs (Intel Xeon).", "PBEsol points that relax a cluster, with the search for lower states, in the DFT code (53 atoms): 158 s on 16 vCPUs (Intel Xeon).", "rev-vdW-DF2 points that relax a cluster, with the search for lower states, in the DFT code (53 atoms): 196 s on 16 vCPUs (AMD EPYC).", "r²SCAN+rVV10 single points of a cluster lifted off its slab, with the search for lower states, in the DFT code, 2 runs (5 atoms): 279 to 487 s each on 8 vCPUs (AMD EPYC).", "PBEsol points that relax a cluster, with the search for lower states (first steps chosen on PET-MAD-S v1.6.0, corrected to them), in the DFT code (53 atoms): 153 s on 16 vCPUs (AMD EPYC).", "rev-vdW-DF2 points that relax a cluster, with the search for lower states (first steps chosen on PET-MAD-S v1.6.0, corrected to them), in the DFT code (53 atoms): 659 s on 16 vCPUs (AMD EPYC)."]}